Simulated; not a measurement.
{"what": "One N atom of 25 eV hits a rearranged form of bare β-Si₃N₄(0001), along the normal, as an ion from a plasma would", "aimed_at": "a point 0.1 Å from the highest Si atom", "series": "Other records change one of the energy, the projectile, the angle, the aim and the surface.", "method": "Born–Oppenheimer dynamics on r²SCAN forces from plane-wave PAW DFT in VASP, at a cutoff of 400 eV, with the PAW files Si_GW, N_GW_new and H_GW, the Γ point, Gaussian smearing of 0.08 eV and no dipole correction. Our script moved the atoms by velocity Verlet, with a varying time step. The slab was relaxed in r²SCAN, to forces of 0.02 eV/Å, and starts at rest, with no thermal or zero-point motion. The N arrives as a neutral atom with 25 eV far from the surface, and stands for an ion that has been neutralised on its way in. It starts spin-polarised, and the total spin is free to change. A lower spin is tried as it nears an atom, and is taken once it's the lower state, with the difference going into the projectile's motion. The atoms at the slab's back are on weak springs, with friction and a mass of at least 16 daltons, so that they take up the shock as a deep solid would. Atoms over 4.9 Å to the side of the first contact have a weaker friction, which takes up what would have spread sideways, unless the projectile has touched them or they're off their sites. Spin-polarised states are tried as atoms come loose. They're also tried every 70 steps while a bond is broken. From 125 fs on, up to 32 more trials come every four steps while a recoil of B, C, N, O, S, Se, Mo or W that has been torn from its bonds has no moment, or has come back with a high spin (when a lower one is tried), and up to 20 of them every ten steps while a bond is broken and there's no spin. A torn recoil counts as loose. If a trial's state is lower, and the atom or group that gains the moment is loose, that gets the difference back as motion, having been pulled back by too high a state. Otherwise the difference is lost. Whatever comes clear of the slab is taken out of the cell, and its energy is corrected for the rest of its way by calculating it and the slab apart. The run ends 60 fs after the last atom had 1 eV or was on its way out, or at a limit of time or steps. It goes on for up to 510 fs after the hardest collision while a halogen, or a projectile heavier than He, is driven in and most of the energy is potential, since it may then rebound. If a bond has changed, an atom other than H is over 2 Å from its place, or the slab has gained or lost an atom, it's then relaxed with its back held, which is a sudden quench. Any fall to another spin state that VASP made by itself, between trials, counts in the total's error.", "surface": "The slab was cut from the bulk crystal, with five atomic planes. Its lowest layers are held at the bulk's places, and their cut bonds are capped with H. Its top was annealed with the learned potential PET-MAD-S 1.6, and r²SCAN+rVV10 then chose among several forms. This is the cleaved face, whose threefold Si and twofold N atoms have states in the gap. The crystal's own narrow channels run straight through the slab, to its held back. All that, and any count in its name, describes the surface as it was first made. A further search with nothing added, on learned potentials and then in DFT, found a rearranged form, which is the start here. Its energy against the first, in eV a cell, is -1.51 in r²SCAN+rVV10, -1.93 in RPBE and -1.71 in rev-vdW-DF2. Back bonds broken: 3 Si–N. New ones: 9 Si–N. Pairs of tetrahedra that share an edge, which may be unusually reactive: 9, against 0 at first. A real surface needn't have this form. The cell is Si₄₅N₆₀H₁₈, over 150 Å², and 7.5 Å thick. Here only 60 atoms count as its back, and the rest are free.", "known_errors": "This is one trajectory, and no yield or mean. The first collision changes smoothly with the aim and the energy, but what leaves and what damage stays can change wholly with a shift of a few tenths of an Å, as a real surface's vibrations would bring. The surface is undamaged, where one under a plasma is soon disordered. The electrons stay in their ground state, so an ion's neutralisation energy and any heating of the electrons are left out. Along the part of its path that lies no more than 1 Å outside the slab, Lindhard and Scharff's formula puts the projectile's loss to them at 0.3 eV (1% of its energy), which is only a rough guide for so slow an atom, and ignores the slab's gap, which should lessen it. A real atom needs spin–orbit coupling to change its total spin, and so may well keep it through a collision in which this one loses it. The usual cells' sizes and frictions were tested with the learned potential NEP89 and a ZBL repulsion, on 780 impacts of Ar at 25 to 75 eV on 13 surfaces, against cells of about 800 to 1,500 atoms, which for the amorphous ones were wider but no deeper. The projectile's fate was the same in 97%, and the energy that it kept differed by a mean 0.4% of the impact's. Where either cell lost an atom off its top, both lost as many in about 70%. The counts of broken bonds differed by 28% of their mean. This sort of impact hasn't been checked against measurements.", "depths": "Depths count down from the host's top, which is the highest atom of its own elements in the slab at rest, outside any loose molecule, and are negative above that. Bonds are judged by distance.", "first_atoms_near_the_line_of_flight_in_r²SCAN": [{"atom": "Si", "depth_Å": 0.61, "off_the_line_by_Å": 0.1, "bonded_to": "4 N", "its_shortest_bond_Å": 1.68, "Bader_charge_e": 3.01}, {"atom": "N", "depth_Å": 0.0, "off_the_line_by_Å": 1.66, "bonded_to": "2 Si", "its_shortest_bond_Å": 1.63, "Bader_charge_e": -2.14}, {"atom": "N", "depth_Å": 0.46, "off_the_line_by_Å": 1.78, "bonded_to": "3 Si", "its_shortest_bond_Å": 1.74, "Bader_charge_e": -2.22}, {"atom": "N", "depth_Å": 0.78, "off_the_line_by_Å": 1.71, "bonded_to": "3 Si", "its_shortest_bond_Å": 1.73, "Bader_charge_e": -2.25}], "outcome_in_r²SCAN": "The N is reflected, and keeps 3.29 eV (13.2% of its energy). Nothing else leaves within 248 fs. No bond is left broken or new.", "the_trajectory_in_r²SCAN": {"fs": 248, "steps": 154, "the_projectile's_greatest_depth_Å": -0.41, "its_closest_approaches_Å": {"N": 1.75, "Si": 1.12}, "falls_to_a_lower_electronic_state": ["0.10 eV at 9 fs, to a lower spin, of which 0.10 went back into motion", "0.02 eV at 24 fs, to a lower spin, of which 0.02 went back into motion", "0.10 eV at 25 fs, of which 0.10 went back into motion"], "what_came_clear": [{"what": "N", "through": "the top", "clear_after_fs": 51, "kinetic_energy_far_away_eV": 3.29, "degrees_from_the_normal": 32, "turned_by_degrees": 148, "cost_of_the_rest_of_its_way_when_taken_out_eV": 0.04}], "greatest_kinetic_energy_of_one_of_the_slab's_atoms_eV": {"Si": {"in_the_trajectory": 16.57, "from_a_head-on_collision_of_two_free_atoms": 22.2}, "N": {"in_the_trajectory": 6.18, "from_a_head-on_collision_of_two_free_atoms": 25.0}}, "where_the_energy_is_at_the_end_eV": {"the_motion_of_all_that_left": 3.29, "the_motion_of_all_that_stayed": 4.5, "potential_energy": 5.93, "taken_up_by_friction": 11.3, "lost_in_changes_of_electronic_state": 0.0, "lost_by_the_total's_error": -0.03}, "some_steps": {"columns": ["fs", "the projectile's depth, Å", "its kinetic energy, eV", "its nearest atom, Å", "the slab's kinetic energy, eV", "the potential energy, eV"], "rows": [[0.5, -2.86, 25.03, "N 3.31", 0.0, -0.04], [3.9, -2.23, 25.02, "N 2.78", 0.0, -0.03], [7.3, -1.6, 24.82, "Si 2.21", 0.0, 0.17], [10.7, -0.97, 23.86, "Si 1.59", 0.04, 1.05], [14.2, -0.45, 3.87, "Si 1.12", 3.84, 17.36], [17.6, -0.5, 3.03, "Si 1.46", 17.09, 4.67], [26.6, -1.08, 3.51, "N 2.02", 12.14, 9.32], [36.4, -1.67, 3.37, "N 2.35", 5.96, 15.52], [45.6, -2.21, 3.35, "N 2.91", 4.6, 16.5], [85.8, null, null, null, 6.5, 12.51], [208.7, null, null, null, 6.36, 6.08]]}}, "the_hardest_collision": {"about": "The step with the greatest force on the projectile, before anything had left. Its potential energy counts from the slab at rest and the projectile far away, and is a single point in each method on r²SCAN's structures.", "fs": 14.2, "depth_Å": -0.45, "nearest_atom": "Si", "distance_Å": 1.12, "r²SCAN_force_eV_per_Å": 91.7, "the_projectile's_kinetic_energy_eV": 3.87, "potential_energy_eV": {"r²SCAN": 17.36, "r²SCAN+rVV10": 17.28, "PBEsol": 16.43, "RPBE": 17.5}, "the_methods'_spread": "1.07 eV, which is 4% of the impact's energy"}, "starting_structure": {"about": "36 atoms at and beneath the first contact, relaxed in r²SCAN. All places are in Cartesian Å, with x and y from the aim, and z from the host's top. The line of flight crosses x = y = 0 at z = -0.61.", "cell": [[-6.579, 11.395, 0.0], [-13.158, 0.0, 0.0], [0.0, 0.0, 21.5]], "r²SCAN_gap_on_these_k-points_eV": 3.24, "atoms": ["N -1.66 -0.15 0.00", "N 1.42 1.08 -0.46", "N -2.75 2.45 -0.53", "N 3.83 -1.34 -0.53", "Si -0.09 -0.03 -0.61", "Si -2.83 0.76 -0.66", "Si 3.75 -3.03 -0.66", "N 1.02 -1.37 -0.78", "Si 2.49 -0.23 -0.90", "N -0.08 3.37 -1.71", "N -0.08 -4.23 -1.71", "Si 0.83 -2.71 -1.86", "Si 0.83 4.89 -1.86", "N -4.08 0.49 -1.88", "N 2.50 -3.31 -1.88", "N 2.50 4.29 -1.88", "Si -1.80 3.04 -1.93", "Si 4.78 -0.76 -1.93", "Si -1.80 -4.55 -1.93", "Si 0.87 1.90 -1.94", "N 3.69 0.58 -1.99", "N -2.89 -3.22 -1.99", "N -0.31 0.67 -2.19", "N 0.24 -1.99 -3.36", "Si -3.06 -2.25 -3.39", "N 1.83 1.86 -3.40", "Si 3.52 1.55 -3.39", "N -2.30 2.14 -3.40", "N -2.26 -0.73 -3.42", "Si -0.58 -0.43 -3.44", "Si -3.27 0.68 -3.44", "Si 3.31 -3.12 -3.44", "N -0.09 0.39 -4.86", "Si 0.93 1.79 -4.86", "Si 0.56 -2.84 -4.86", "N -0.11 3.16 -4.86"]}, "run_times": ["r²SCAN relaxation in VASP (123 atoms): 603 s on 32 vCPUs (Intel Xeon).", "single points of a free atom or molecule in VASP, in several spin states (r²SCAN) (1 atoms): 36 s on 16 vCPUs (AMD EPYC).", "a leg of a r²SCAN trajectory in VASP, 3 runs (124 atoms): 3,569 to 7,415 s each on 32 vCPUs (AMD EPYC, Intel Xeon).", "single points in VASP (r²SCAN, r²SCAN+rVV10, PBEsol, RPBE), 2 runs (123 to 124 atoms): 284 to 460 s each on 32 vCPUs (AMD EPYC, Intel Xeon).", "single points of a free atom or molecule in VASP, in several spin states (r²SCAN, r²SCAN+rVV10, PBEsol, RPBE) (1 atoms): 65 s on 16 vCPUs (AMD EPYC).", "r²SCAN single point in VASP, with Bader's charges by critic2 (123 atoms): 191 s on 32 vCPUs (Intel Xeon)."]}